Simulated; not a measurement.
{"material": "P-4m2 HgCdTe₂(001) [zincblende (100)] on P4mm BaTiO₃(100)", "family": "junctions of semiconductors and insulators", "design": {"substrate": "BaTiO3", "film": "HgCdTe2", "fit": 1}, "method": "One abrupt interface between two stoichiometric slabs in vacuum, at 0 K, with the film strained to the substrate. Indices are on the axes of each space group's standard setting. Each crystal was relaxed beforehand in r²SCAN+rVV10 in VASP. The learned potential PET-MAD ranked its faces and endings, and with D3 chose the arrangement, and but for magnetic metals and some other magnets set the film's thinning and inner displacements and each slab's far face, which DFT holds as they are. r²SCAN+rVV10 in our DFT code (PAW, 480 eV, dipole correction) relaxed up to 6 Å on each side of the interface, and the same atoms of each slab alone, for up to three pairs of endings. The values are those of the pair with the highest work of separation less the cost of its two cuts, which is the potential's less what the bare slabs gain in DFT. Band edges are those of the unstrained bulk crystals in HSE06, plus any spin–orbit shift from r²SCAN in VASP, lined up by the atoms' potentials in each slab's middle, and followed to the interface along any field there.", "check_against_measurements": {"summary": "The valence offsets were compared with published measurements on 103 pairs, whatever face was measured, and the conduction offsets on 40, many of them derived from measured gaps. They were 0.91 and 0.93 eV off (root mean square). Half of the valence offsets were within 0.38 eV, but 19 missed by over 1 eV, and the worst by 3.9 eV. Sorted afterwards, those with a face that is said to be made neutral by a partly filled plane, or with a warning of a field, did no better than predicting no change, and those with a gap of over 6 eV were about 1.2 eV off. The work and the dipole are unchecked. About a fifth of the library was added after this comparison: most of its magnets, ordered alloys and semimetals, every crystal of over 24 atoms, and those with Pr, Nd or a noble gas.", "properties": {"valence offset": {"bar": "missed, with a mean error in a change of 0.92 eV, against a bar of 0.35 and 1.76 for predicting no change", "least_change_taken_as_resolved": "0.95 eV"}, "conduction offset": {"bar": "missed, with a mean error in a change of 0.70 eV, against a bar of 0.35 and 1.42 for predicting no change", "least_change_taken_as_resolved": "0.95 eV"}}}, "warnings": ["Spin–orbit coupling may close or invert HgCdTe₂'s gap, which these edges don't allow for, so they may be out by a few tenths of an eV.", "Under this face, HgCdTe₂'s ordered cell has planes with unlike shares of Hg and Cd, where a random alloy's are alike. So its bare levels and the values belong to this ordering and ending, and needn't be the alloy's.", "HgCdTe₂ is a small ordered cell, which stands for a crystal whose mixed atoms are usually disordered. Its gap and band edges may differ from a random one's by a few tenths of an eV.", "Nothing tests how far the two crystals would react in time, or whether this interface could be grown. Other faces, endings or oxygen contents can give very different values."], "caution": "Some of these results are doubtful; see the notes after them.", "substrate": {"formula": "BaTiO3", "space_group": "P4mm", "lattice_lengths_A": [3.976, 3.976, 4.038], "face": "(100)", "cells_in_the_ending": 1, "outer_planes_before_relaxing": "TiO₂, BaO at 2.0 Å", "on_the_relaxed_bare_face": "each element's outermost atom lies at a depth of 0.0 Å for O, 0.1 Å for Ti and 1.9 Å for Ba", "hse06_gap_eV": 3.28, "r2scan_rvv10_gap_without_spin_orbit_coupling_eV": 2.21, "spin_orbit_coupling_included": true, "bare_ionisation_energy_eV": 7.46, "bare_electron_affinity_eV": 4.17}, "film": {"formula": "HgCdTe2", "space_group": "P-4m2", "lattice_lengths_A": [4.609, 4.609, 6.555], "face": "(001)", "cells_in_the_ending": 2, "outer_planes_before_relaxing": "Hg, Te₂ at 1.6 Å", "on_the_relaxed_bare_face": "each element's outermost atom lies at a depth of 0.0 Å for Hg, 0.1 Å for Te and 1.9 Å for Cd", "note": "The lattice lengths are the unstrained crystal's, and the bare levels the strained film's.", "hse06_gap_eV": 0.43, "r2scan_rvv10_gap_without_spin_orbit_coupling_eV": 0.29, "spin_orbit_coupling_included": true, "bare_ionisation_energy_eV": 4.95, "bare_electron_affinity_eV": 4.52}, "fit": "4 cells of HgCdTe₂(001) on 5 of BaTiO₃(100), with [010] along [02-1], in 80.3 Å² and 189 atoms; the film is strained by −2.1% and −3.5% in the plane and +4.0% along its normal", "values": {"valence_offset_eV": 2.44, "conduction_offset_eV": -0.41, "work_of_separation_J_per_m2": 0.39, "shortest_distance_across_A": 2.69, "interface_dipole_eV": -0.07, "alignment": "straddling (type I), with the lower conduction edge in HgCdTe₂ and the higher valence edge in HgCdTe₂"}, "standard_errors": {}, "definitions": {"valence_offset_eV": "The film's valence edge less the substrate's.", "conduction_offset_eV": "The film's conduction edge less the substrate's.", "work_of_separation_J_per_m2": "The energy to part the interface into two relaxed slabs, with the film still strained.", "shortest_distance_across_A": "The shortest distance between an atom of the substrate and one of the film.", "interface_dipole_eV": "How far joining raises the film's levels against the substrate's, from where a common vacuum level puts them."}, "search": ["the learned potential PET-MAD, with D3's dispersion, relaxed 32 placings of 2 pairs of endings, and has a work of separation of 0.39 J/m² for this one", "BaTiO₃ ends, before relaxing and in one cell of its face, in TiO₂, BaO at 2.0 Å", "HgCdTe₂(001) is made neutral by a partly filled outer plane, and ends, before relaxing and in 2 cells of its face, in Hg, Te₂ at 1.6 Å", "HgCdTe₂'s indices are on its ordered cell's axes, and its (001) is the (100) face of its parent zincblende"], "other_endings": ["in the same DFT with BaTiO₃ ending in BaO, TiO₂ at 2.0 Å, which ranks 0.06 J/m² behind: valence offset −0.24 eV, conduction offset −3.09 eV, dipole +0.89 eV and work of separation 0.33 J/m², with a bare ionisation energy of 3.83 eV for BaTiO₃ and Hg–O nearest across (its joined cell's furthest atom, of Hg, moved 1.45 Å; less sure, for a field in a slab, charge in r²SCAN's own bands, a rearranged joined cell and a rearranged bare slab)"], "bonding": "shortest distance across 2.69 Å (Hg–O, the film's atom first); contacts within 1.17 times their covalent radii and 0.7 Å of both atoms' shortest: Te–Ti 2.5 per nm² at 3.18–3.26 Å, Hg–Ti 2.5 per nm² at 3.26–3.39 Å", "structure": {"cell_A": [[-7.952, 4.038, 0.0], [-3.976, -8.076, 0.0], [0.0, 0.0, 60.48]], "symbols": "Ba O Ti O O Ba O Ti O O Ba O Ti O O Ba O Ti O O Ba O Ti O O Ba O Ti O O Ba O Ti O O Ba O Ti O O Ba O Ti O O Ba O Ti O O Ba O Ti O O Ba O Ti O O Ba O Ti O O Ba O Ti O O Ba O Ti O O Ba O Ti O O Ba O Ti O O Ba O Ti O O Ba O Ti O O Ba O Ti O O Ba O Ti O O Ba O Ti O O Ba O Ti O O Ba O Ti O O Ba O Ti O O Hg Te Te Cd Cd Te Te Hg Hg Te Te Cd Cd Te Te Hg Hg Te Te Cd Cd Te Te Hg Hg Te Te Cd Cd Te Te Hg Hg Te Te Cd Cd Te Te Hg Hg Te Te Cd Cd Te Te Hg Hg Te Te Cd Cd Te Te Hg Hg Te Te Cd Cd Te Te Hg", "substrate_atoms": 125, "positions_from_the_learned_potential_A": [[-7.94, -4.02, 7.78], [-5.97, -2.07, 7.74], [-5.95, -1.96, 9.63], [-5.97, -0.07, 9.64], [-7.96, -2.06, 9.65], [-7.95, -4.02, 11.69], [-5.97, -2.07, 11.68], [-5.96, -1.95, 13.65], [-5.96, -0.08, 13.65], [-7.95, -2.06, 13.65], [-7.95, -4.03, 15.63], [-5.96, -2.06, 15.63], [-5.96, -1.95, 17.62], [-5.96, -0.08, 17.62], [-7.95, -2.06, 17.62], [-7.95, -4.03, 19.61], [-5.96, -2.06, 19.61], [-6.03, -1.94, 21.57], [-5.94, -0.1, 21.59], [-7.9, -2.08, 21.6], [-7.99, -4.01, 23.68], [-5.94, -2.05, 23.58], [-5.98, -1.92, 25.46], [-5.9, -0.13, 25.59], [-7.81, -2.1, 25.66], [-7.94, 0.02, 7.78], [-5.97, 1.97, 7.74], [-5.95, 2.07, 9.63], [-9.94, -4.11, 9.64], [-7.96, 1.98, 9.65], [-7.95, 0.01, 11.69], [-5.97, 1.97, 11.68], [-5.96, 2.09, 13.65], [-9.94, -4.12, 13.65], [-7.95, 1.97, 13.65], [-7.95, 0.01, 15.63], [-5.96, 1.97, 15.63], [-5.96, 2.09, 17.62], [-9.94, -4.12, 17.62], [-7.95, 1.97, 17.62], [-7.95, 0.01, 19.61], [-5.96, 1.97, 19.61], [-6.03, 2.1, 21.6], [-9.92, -4.13, 21.6], [-7.91, 1.97, 21.6], [-7.96, -0.01, 23.64], [-5.93, 1.97, 23.58], [-6.07, 2.1, 25.5], [-9.92, -4.19, 25.59], [-7.89, 1.91, 25.5], [-3.97, -4.02, 7.78], [-2.0, -2.07, 7.74], [-1.97, -1.96, 9.63], [-1.99, -0.07, 9.64], [-3.98, -2.06, 9.65], [-3.97, -4.02, 11.69], [-1.99, -2.07, 11.68], [-1.99, -1.95, 13.65], [-1.99, -0.08, 13.65], [-3.98, -2.06, 13.65], [-3.98, -4.03, 15.63], [-1.99, -2.06, 15.63], [-1.99, -1.95, 17.62], [-1.99, -0.08, 17.62], [-3.98, -2.06, 17.62], [-3.98, -4.03, 19.61], [-1.99, -2.06, 19.61], [-2.06, -1.93, 21.56], [-1.97, -0.1, 21.58], [-3.93, -2.07, 21.59], [-4.0, -4.04, 23.62], [-1.99, -2.06, 23.56], [-2.08, -2.01, 25.41], [-1.91, -0.2, 25.63], [-3.9, -2.11, 25.57], [-3.97, 0.02, 7.78], [-5.97, -6.11, 7.74], [-5.95, -6.0, 9.63], [-5.97, -4.11, 9.64], [-3.98, 1.98, 9.65], [-3.97, 0.01, 11.69], [-5.97, -6.1, 11.68], [-5.96, -5.99, 13.65], [-5.96, -4.12, 13.65], [-3.98, 1.97, 13.65], [-3.98, 0.01, 15.63], [-5.96, -6.1, 15.63], [-5.96, -5.99, 17.62], [-5.96, -4.12, 17.62], [-3.98, 1.97, 17.62], [-3.98, 0.01, 19.61], [-5.96, -6.1, 19.61], [-6.04, -5.98, 21.57], [-5.94, -4.14, 21.6], [-3.92, 1.97, 21.6], [-3.99, 0.03, 23.65], [-5.93, -6.14, 23.58], [-6.05, -5.96, 25.46], [-5.92, -4.18, 25.49], [-3.88, 1.95, 25.56], [-3.97, -8.06, 7.78], [-9.95, -2.07, 7.74], [-9.92, -1.96, 9.63], [-9.94, -0.07, 9.64], [-3.98, -6.1, 9.65], [-3.97, -8.06, 11.69], [-9.94, -2.07, 11.68], [-9.94, -1.95, 13.65], [-9.94, -0.08, 13.65], [-3.98, -6.1, 13.65], [-3.98, -8.06, 15.63], [-9.94, -2.06, 15.63], [-9.94, -1.95, 17.62], [-9.94, -0.08, 17.62], [-3.98, -6.1, 17.62], [-3.98, -8.06, 19.61], [-9.94, -2.06, 19.61], [-10.0, -1.94, 21.58], [-9.92, -0.1, 21.6], [-3.92, -6.11, 21.6], [-3.99, -8.07, 23.67], [-9.91, -2.06, 23.62], [-10.04, -1.9, 25.53], [-9.91, -0.09, 25.54], [-3.89, -6.12, 25.62], [-3.4, -4.52, 52.74], [-4.57, -6.88, 52.62], [-2.23, -2.16, 52.61], [-8.38, 0.52, 50.85], [-10.37, -3.52, 50.86], [-7.37, 2.53, 49.16], [-3.42, 0.52, 49.16], [-3.4, -4.53, 47.44], [-1.41, -0.49, 47.44], [-4.4, -6.55, 45.74], [-2.41, -2.51, 45.74], [-8.37, 0.52, 44.03], [-10.36, -3.52, 44.03], [-7.38, 2.54, 42.35], [-3.4, 0.52, 42.35], [-3.4, -4.53, 40.62], [-1.41, -0.49, 40.62], [-4.4, -6.55, 38.92], [-2.41, -2.51, 38.92], [-8.37, 0.52, 37.21], [-10.36, -3.52, 37.21], [-7.38, 2.54, 35.53], [-3.4, 0.52, 35.53], [-3.4, -4.53, 33.8], [-1.41, -0.49, 33.8], [-4.39, -6.57, 32.12], [-2.38, -2.51, 32.1], [-8.42, 0.47, 30.31], [-10.36, -3.62, 30.45], [-6.98, 2.31, 28.67], [-3.69, 0.72, 28.73], [-1.33, -0.42, 28.31], [-5.39, 1.53, 52.74], [-6.56, -0.82, 52.62], [-8.2, -4.18, 52.61], [-6.39, -5.54, 50.85], [-4.4, -1.5, 50.86], [-5.38, -3.52, 49.16], [-9.38, -1.5, 49.16], [-5.39, 1.53, 47.44], [-7.38, -2.51, 47.44], [-6.38, -0.49, 45.74], [-8.37, -4.53, 45.74], [-6.38, -5.54, 44.03], [-4.39, -1.5, 44.03], [-5.39, -3.52, 42.35], [-9.36, -1.5, 42.35], [-5.39, 1.53, 40.62], [-7.38, -2.51, 40.62], [-6.38, -0.49, 38.92], [-8.37, -4.53, 38.92], [-6.38, -5.54, 37.21], [-4.39, -1.5, 37.21], [-5.39, -3.52, 35.53], [-9.36, -1.5, 35.53], [-5.39, 1.53, 33.8], [-7.38, -2.51, 33.8], [-6.44, -0.49, 32.1], [-8.32, -4.54, 32.14], [-6.32, -5.48, 30.38], [-4.38, -1.44, 30.43], [-5.1, -3.56, 28.65], [-9.9, -1.42, 28.69], [-7.51, -2.53, 28.35]], "relaxed_positions_A": [[-7.94, -4.02, 7.78], [-5.97, -2.07, 7.74], [-5.95, -1.96, 9.63], [-5.97, -0.07, 9.64], [-7.96, -2.06, 9.65], [-7.95, -4.02, 11.69], [-5.97, -2.07, 11.68], [-5.96, -1.95, 13.65], [-5.96, -0.08, 13.65], [-7.95, -2.06, 13.65], [-7.95, -4.03, 15.63], [-5.96, -2.06, 15.63], [-5.96, -1.95, 17.62], [-5.96, -0.08, 17.62], [-7.95, -2.06, 17.62], [-7.95, -4.03, 19.61], [-5.96, -2.06, 19.61], [-6.03, -1.93, 21.58], [-5.95, -0.1, 21.59], [-7.91, -2.07, 21.6], [-7.99, -4.01, 23.69], [-5.94, -2.05, 23.59], [-5.98, -1.92, 25.47], [-5.91, -0.13, 25.58], [-7.83, -2.11, 25.66], [-7.94, 0.02, 7.78], [-5.97, 1.97, 7.74], [-5.95, 2.07, 9.63], [-9.94, -4.11, 9.64], [-7.96, 1.98, 9.65], [-7.95, 0.01, 11.69], [-5.97, 1.97, 11.68], [-5.96, 2.09, 13.65], [-9.94, -4.12, 13.65], [-7.95, 1.97, 13.65], [-7.95, 0.01, 15.63], [-5.96, 1.97, 15.63], [-5.96, 2.09, 17.62], [-9.94, -4.12, 17.62], [-7.95, 1.97, 17.62], [-7.95, 0.01, 19.61], [-5.96, 1.97, 19.61], [-6.03, 2.11, 21.6], [-9.93, -4.13, 21.6], [-7.92, 1.97, 21.6], [-7.96, -0.01, 23.65], [-5.94, 1.97, 23.59], [-6.07, 2.11, 25.51], [-9.93, -4.18, 25.59], [-7.9, 1.92, 25.5], [-3.97, -4.02, 7.78], [-2.0, -2.07, 7.74], [-1.97, -1.96, 9.63], [-1.99, -0.07, 9.64], [-3.98, -2.06, 9.65], [-3.97, -4.02, 11.69], [-1.99, -2.07, 11.68], [-1.99, -1.95, 13.65], [-1.99, -0.08, 13.65], [-3.98, -2.06, 13.65], [-3.98, -4.03, 15.63], [-1.99, -2.06, 15.63], [-1.99, -1.95, 17.62], [-1.99, -0.08, 17.62], [-3.98, -2.06, 17.62], [-3.98, -4.03, 19.61], [-1.99, -2.06, 19.61], [-2.05, -1.93, 21.56], [-1.97, -0.1, 21.58], [-3.94, -2.07, 21.59], [-4.01, -4.04, 23.63], [-1.99, -2.06, 23.56], [-2.07, -1.99, 25.41], [-1.92, -0.18, 25.6], [-3.91, -2.1, 25.55], [-3.97, 0.02, 7.78], [-5.97, -6.11, 7.74], [-5.95, -6.0, 9.63], [-5.97, -4.11, 9.64], [-3.98, 1.98, 9.65], [-3.97, 0.01, 11.69], [-5.97, -6.1, 11.68], [-5.96, -5.99, 13.65], [-5.96, -4.12, 13.65], [-3.98, 1.97, 13.65], [-3.98, 0.01, 15.63], [-5.96, -6.1, 15.63], [-5.96, -5.99, 17.62], [-5.96, -4.12, 17.62], [-3.98, 1.97, 17.62], [-3.98, 0.01, 19.61], [-5.96, -6.1, 19.61], [-6.04, -5.98, 21.58], [-5.95, -4.14, 21.6], [-3.93, 1.97, 21.6], [-4.0, 0.03, 23.65], [-5.93, -6.14, 23.58], [-6.07, -5.97, 25.46], [-5.93, -4.2, 25.5], [-3.9, 1.96, 25.54], [-3.97, -8.06, 7.78], [-9.95, -2.07, 7.74], [-9.92, -1.96, 9.63], [-9.94, -0.07, 9.64], [-3.98, -6.1, 9.65], [-3.97, -8.06, 11.69], [-9.94, -2.07, 11.68], [-9.94, -1.95, 13.65], [-9.94, -0.08, 13.65], [-3.98, -6.1, 13.65], [-3.98, -8.06, 15.63], [-9.94, -2.06, 15.63], [-9.94, -1.95, 17.62], [-9.94, -0.08, 17.62], [-3.98, -6.1, 17.62], [-3.98, -8.06, 19.61], [-9.94, -2.06, 19.61], [-10.0, -1.94, 21.6], [-9.92, -0.1, 21.6], [-3.93, -6.11, 21.6], [-3.99, -8.06, 23.67], [-9.92, -2.07, 23.62], [-10.05, -1.9, 25.54], [-9.92, -0.09, 25.53], [-3.9, -6.12, 25.62], [-3.37, -4.55, 52.72], [-4.54, -6.9, 52.6], [-2.2, -2.19, 52.59], [-8.35, 0.49, 50.82], [-10.34, -3.54, 50.84], [-7.34, 2.51, 49.14], [-3.39, 0.49, 49.14], [-3.37, -4.55, 47.42], [-1.38, -0.52, 47.42], [-4.37, -6.57, 45.72], [-2.38, -2.53, 45.72], [-8.34, 0.5, 44.01], [-10.33, -3.54, 44.01], [-7.35, 2.51, 42.32], [-3.37, 0.5, 42.32], [-3.37, -4.55, 40.6], [-1.38, -0.52, 40.6], [-4.37, -6.57, 38.9], [-2.38, -2.53, 38.9], [-8.34, 0.5, 37.19], [-10.33, -3.54, 37.19], [-7.35, 2.51, 35.5], [-3.37, 0.5, 35.5], [-3.37, -4.55, 33.78], [-1.38, -0.52, 33.78], [-4.38, -6.59, 32.1], [-2.34, -2.53, 32.08], [-8.36, 0.45, 30.31], [-10.33, -3.61, 30.44], [-6.88, 2.27, 28.66], [-3.64, 0.69, 28.69], [-1.23, -0.43, 28.3], [-5.36, 1.51, 52.72], [-6.53, -0.84, 52.6], [-8.17, -4.21, 52.59], [-6.36, -5.56, 50.82], [-4.37, -1.53, 50.84], [-5.35, -3.55, 49.14], [-9.35, -1.53, 49.14], [-5.36, 1.5, 47.42], [-7.35, -2.54, 47.42], [-6.35, -0.52, 45.72], [-8.34, -4.55, 45.72], [-6.35, -5.56, 44.01], [-4.36, -1.52, 44.01], [-5.36, -3.54, 42.32], [-9.34, -1.52, 42.32], [-5.36, 1.5, 40.6], [-7.35, -2.54, 40.6], [-6.35, -0.52, 38.9], [-8.34, -4.55, 38.9], [-6.35, -5.56, 37.19], [-4.36, -1.52, 37.19], [-5.36, -3.54, 35.5], [-9.34, -1.52, 35.5], [-5.36, 1.5, 33.78], [-7.35, -2.54, 33.78], [-6.39, -0.52, 32.08], [-8.31, -4.55, 32.12], [-6.33, -5.5, 30.38], [-4.35, -1.48, 30.41], [-5.05, -3.61, 28.64], [-9.87, -1.42, 28.67], [-7.49, -2.57, 28.29]], "largest_force_eV_per_A": 0.058}, "notes_on_the_results": {"warnings": ["HgCdTe₂'s bare levels, and so the dipole, are those of its partly filled plane, and may be far from a real surface's. So may the line-up, where the crystals hardly bond.", "The joined cell has rearranged, moving an atom of Hg in HgCdTe₂ by 1.4 Å, and another search could end elsewhere.", "Alone, the slab of HgCdTe₂ has rearranged, moving an atom of Hg by 1.5 Å, much as in the joined cell. Its bare levels are that slab's, and the work is measured against it."]}, "run_times": ["structure search with the learned potential PET-MAD and D3 (189 atoms): 399 s on 16 vCPUs (Intel Xeon).", "r²SCAN+rVV10 potentials and edges of a bulk crystal in our DFT code, 2 runs (4 to 5 atoms): 4 to 7 s each on 16 vCPUs (AMD EPYC, Intel Xeon).", "HSE06 band edges of a bulk crystal in our DFT code, 2 runs (4 to 5 atoms): 8 to 14 s each on 16 vCPUs (AMD EPYC, Intel Xeon).", "r²SCAN+rVV10 relaxation of a slab in our DFT code, 5 runs (64 to 189 atoms): 115 to 1,451 s each on 16 vCPUs (Intel Xeon).", "r²SCAN+rVV10 single point of a slab in our DFT code, 2 runs (189 atoms): 456 to 796 s each on 60 vCPUs (AMD EPYC, Intel Xeon).", "r²SCAN+rVV10 single point of a slab in our DFT code, 3 runs (64 to 125 atoms): 138 to 295 s each on 16 vCPUs (Intel Xeon)."]}